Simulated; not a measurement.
{"property": "binding of a point defect to a dislocation", "host": "Mo", "host_structure": "bcc", "dislocation": "1/2⟨111⟩ screw dislocation", "burgers_vector": "1/2⟨111⟩, 2.71 Å long", "line": "⟨111⟩", "defect": "Ge in place of Mo", "series": ["Substitutes for Mo, and its vacancy, at the 1/2⟨111⟩ screw dislocation in Mo, by defect", "Ge in place of Mo at the dislocations of Mo, by dislocation", "Substitutional Ge at the 1/2⟨111⟩ screw dislocation in bcc elements, by host"], "definition": "The defect's energy in the perfect crystal less that at its best place found at the core, each over the same cell without it, so that a positive value means attraction. The defect is defined by the atoms added and removed, and may take any shape.", "cell": "A periodic cell of 693 atoms, 8.1 Å long along the line, has two straight dislocations of opposite sign. Each lies 24 Å from the nearest other, and the cell was strained to cancel its mean normal stresses across the line, which leaves shear stresses of up to 0.2 GPa. One dislocation takes the defect.", "method": "Plane-wave PAW DFT in our DFT code, at 0 K, with no vibrations or spin–orbit coupling. Every run has a cutoff of 330 eV (the middle of its fade, and below the program's default for many elements) and Gaussian smearing of 0.25 eV. PBEsol relaxed the structures, at its own lattice. The values in r²SCAN and RPBE are single points on those, scaled to each one's own volume. Each supercell's energy follows our DFT code's search for lower electronic states, magnetic ones included. The reference is a perfect supercell of 216 atoms with the same length along the line. Forces are under 0.02 eV/Å, with the atoms over 11 Å across the line from the defect held, on a 1×1×2 k-mesh that is shifted by a quarter step. Half-shifted meshes of 2×2×6 and 3×3×8 in the two cells, run from the same moments with no new search, change PBEsol's binding by +0.14 eV, which is added to each method's value. They also decide between places within 0.08 eV.", "search": "At the core the learned potential PET-MAD made 23 relaxations, from unlike sites and from random leaps. DFT relaxed 4 structures: the lowest of those and some sites picked for their strain or bonding. The perfect crystal was searched likewise, with 1 in DFT.", "known_errors": "This kind of calculation narrowly missed its check against measurements. r²SCAN gave 9 of 13 bindings within a factor of 1.5 (median error 18%), while H in Al, N in Fe, O in Ta and Ag in Al were 36 to 70% too weak. Differences between like cases had 13 of 16 signs right, but a median error of 53%, where 50% was allowed. That covers only the hosts Al, Fe, Ni, Cu, Ag, Ta and W. In a test with embedded-atom potentials, this cell bound a vacancy 0% more strongly in W and 6% more strongly in Fe than a cell over twice as wide. In 5 DFT repeats, a line at least half as long again changed the binding by 0.015 eV (3%) on average. In 11 random cases, a search twice as wide and from another seed changed none by over 0.03 eV (3%). On nine bindings in Al, Cu, Mo and W, eight of them in smaller cells, r²SCAN in VASP differed by 0.012 eV (2%) on average, and by at most 0.035 eV (9%). On 27 in Al, Nb and Ta it differed by 0.029 eV (4%) on average, and most for Fe, whose moments differed too: by 0.12 eV (14%) in Ta, and by 0.23 eV in Nb, where our DFT code found no binding. In 58 tests of r²SCAN, PBEsol and RPBE on small cells, these settings gave forces within 0.5% of those at 600 eV with the default cores.", "binding_energy_eV": {"PBEsol": 0.63, "r²SCAN": 0.66, "RPBE": 0.64}, "agreement": "All find attraction. They span 0.03 eV, or 5% of their mean size.", "by_place": {"about": "PBEsol's binding at each unlike place that it relaxed, on the relaxations' mesh, plus the finer meshes' change of the best place's binding. So the other rows can be 0.1 eV off.", "columns": ["x from the core's middle (Å)", "y", "the clean site's volume (% over the crystal's)", "nearest atoms", "binding (eV)"], "rows": [[0.0, 1.6, 3.3, "12 Mo at 2.62–3.24 Å", 0.63], [0.0, -3.0, 1.6, "12 Mo at 2.62–3.13 Å", 0.39], [0.0, 10.4, -0.2, "14 Mo at 2.68–3.21 Å", 0.15], [-12.9, -11.8, 0.1, "14 Mo at 2.73–3.12 Å", 0.06, "between the dislocations"]]}, "structures_in_PBEsol": {"about": "Of the main states. Atoms are given in Å from the guest, with z along the line, and at the core y normal to {110}. The crystal's nearest neighbours are 2.71 Å apart. A Löwdin charge depends on its basis, and suits only a comparison of the two places.", "clean_core": {"atoms_unlike_the_crystal's_by_common_neighbour_analysis_in_2.71_ang_of_line": {"other": 3}}, "at_the_core": {"ang_from_the_core's_middle": 1.6, "clean_site's_Voronoi_volume_percent_over_the_crystal's": 3.3, "nearest_atoms": "12 Mo at 2.62–3.24 Å", "ang_off_its_site": 0.05, "host_atoms_that_moved_over_0.3_bonds": 0, "Lowdin_charge_e": -0.5, "moment_added_to_the_cell_muB": 0.0, "atoms": ["Ge 0.00 0.00 0.00", "Mo -2.59 -0.06 -0.39", "Mo 2.59 -0.06 0.38", "Mo -1.30 2.16 1.08", "Mo 1.30 2.16 -1.08", "Mo -0.04 -0.05 2.75", "Mo 0.05 -0.05 -2.75", "Mo 1.29 -2.26 0.89", "Mo -1.29 -2.26 -0.90", "Mo 1.27 2.15 1.62", "Mo -1.26 2.15 -1.63", "Mo -1.33 -2.31 1.81", "Mo 1.34 -2.32 -1.83", "Mo -2.64 -0.08 2.33", "Mo 2.64 -0.08 -2.35", "Mo 2.60 -0.07 3.10", "Mo -2.59 -0.07 -3.12"]}, "in_the_perfect_crystal": {"nearest_atoms": "14 Mo at 2.73–3.11 Å", "ang_off_its_site": 0.0, "host_atoms_that_moved_over_0.3_bonds": 0, "Lowdin_charge_e": -0.48, "moment_added_to_the_cell_muB": 0.0, "atoms": ["Ge 0.00 0.00 0.00", "Mo -2.57 0.00 -0.91", "Mo 2.57 0.00 0.91", "Mo -1.29 -2.23 0.92", "Mo 1.29 2.23 -0.92", "Mo 0.00 0.00 -2.73", "Mo 1.29 -2.23 -0.92", "Mo 0.00 0.00 2.74", "Mo -1.29 2.23 0.92", "Mo -1.27 -2.19 -1.79", "Mo 1.26 -2.19 1.79", "Mo -1.26 2.19 -1.79", "Mo 1.27 2.19 1.79", "Mo 2.53 0.00 -1.80", "Mo -2.53 0.00 1.80"]}}, "run_times": ["PBEsol relaxation of the host alone in the dipole's cell, with a search for lower electronic states, in our DFT code (693 atoms): 229 s on one H100.", "a search of a defect's sites and shapes, with the learned potential PET-MAD, 2 runs (216 to 693 atoms): 91 to 93 s each on 16 vCPUs (AMD EPYC).", "PBEsol relaxation of the defect in the dipole's cell, with a search for lower electronic states, in our DFT code, 4 runs (693 atoms): 208 to 222 s each on one H100.", "PBEsol single point of the host alone in the dipole's cell, on a finer mesh, in our DFT code (693 atoms): 78 s on one H200.", "PBEsol single point of the defect in the dipole's cell, on a finer mesh, in our DFT code (693 atoms): 105 s on one H100.", "r²SCAN single point of the defect in the dipole's cell, with a search for lower electronic states, in our DFT code (693 atoms): 335 s on one H200.", "r²SCAN single point of the host alone in the dipole's cell, with a search for lower electronic states, in our DFT code (693 atoms): 332 s on one H200.", "RPBE single point of the defect in the dipole's cell, with a search for lower electronic states, in our DFT code (693 atoms): 185 s on one H200.", "RPBE single point of the host alone in the dipole's cell, with a search for lower electronic states, in our DFT code (693 atoms): 180 s on one H200.", "PBEsol relaxation of the host alone in the perfect supercell, with a search for lower electronic states, in our DFT code (216 atoms): 694 s on 16 vCPUs (AMD EPYC).", "PBEsol relaxation of the defect in the perfect supercell, with a search for lower electronic states, in our DFT code (216 atoms): 993 s on 16 vCPUs (AMD EPYC).", "PBEsol single point of the host alone in the perfect supercell, on a finer mesh, in our DFT code (216 atoms): 24 s on one H100.", "PBEsol single point of the defect in the perfect supercell, on a finer mesh, in our DFT code (216 atoms): 26 s on one H100.", "r²SCAN single point of the defect in the perfect supercell, with a search for lower electronic states, in our DFT code (216 atoms): 2,063 s on 16 vCPUs (AMD EPYC).", "r²SCAN single point of the host alone in the perfect supercell, with a search for lower electronic states, in our DFT code (216 atoms): 1,395 s on 16 vCPUs (AMD EPYC).", "RPBE single point of the defect in the perfect supercell, with a search for lower electronic states, in our DFT code (216 atoms): 1,056 s on 16 vCPUs (AMD EPYC).", "RPBE single point of the host alone in the perfect supercell, with a search for lower electronic states, in our DFT code (216 atoms): 748 s on 16 vCPUs (AMD EPYC)."]}